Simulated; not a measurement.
{"series": "Thermal ALD on MnP-type RhSi(011) with SiHCl3 and then H2", "what_changes": "the metal's precursor", "about": "These values are gathered from the members' own records, and the series may have further members that aren't given here. A pair of members is compared in the methods that have both. The methods disagree on it if two put it in opposite orders, each by more than any stated margin, and it's otherwise too close to tell if one is within that margin. Signs are counted likewise. A percentage is null where the mean size is within the margin. Agreement between methods doesn't show that they're right.", "quantities": [{"quantity": "the lowest temperature at which the film grows, limited or not, in K", "methods_and_checks": ["Our own mean-field simulations of thermal ALD on one face of the film, every 25 °C from 50 to 650 °C, with rate constants from plane-wave DFT: rev-vdW-DF2's structures and vibrations, and each functional's single points. Doses are 10 Pa of the precursor for 2 s and 100 Pa of each co-reactant for 10 s. optB88-vdW is close kin to rev-vdW-DF2, and RPBE has no dispersion, which can give a molecule a false barrier to landing. The model has only the film's own surface and buries free carbon only where a quantity says so, so it can miss the decomposition that ends a real window. It assumes that by-products never return, so that an uphill cycle can run, that a dose of Si or B limits itself, and that just one layer of a compound film can react in a cycle, and mixes freely. It also assumes that H and a co-reactant's own species don't crowd the precursor's, though in DFT's layers they do. Many windows rest on that, so a note gives rev-vdW-DF2's value with shared crowding where it differs. Each cycle has its own list of steps, whose choice can change a carbon-bearing precursor's growth hundreds of times, and decide whether there is any. A full layer can jam, since a step's products need their whole size in it, which can give a false lack of growth. Growth can be very sensitive to those sizes: making one residue 7% smaller cut one cycle's a hundredfold, and giving fragments that differ only in H their own sizes, in place of one, moved some onsets by over 200 K, in several functionals alike. Growth counts as the film's where it's near its composition, the precursor doesn't go on depositing with its residues, and no one foreign solid stays favoured, with over one atom a nm² of its foreign elements on the face, through all the doses (in unlimited growth, the precursor's) of the last cycle, or of most of the last ones where they swing. One usually is after some dose, so a real film may be impure. Growth doesn't count as self-limited where a longer dose of the precursor, or of a co-reactant with Al or Zn, was found to raise the deposit steeply, to several layers. All four functionals put every checked deposition from a halide, a carbonyl or RuO4 too far uphill, by about half of its enthalpy's mean size, so a lack of growth, or etching, may be false even where they agree. This model missed our pass mark against published processes (70% of each outcome right, and temperatures within 50 K, better than guessing their median and 75% in order). So did an earlier version, whose cases guided its changes. It ran at its own doses, on flat faces, and is fitted to no case, but wasn't built blind to any. Growth counted, self-limited or not, at any temperature that the paper tried, unless one foreign solid stayed favoured. The figures are rev-vdW-DF2's. Its new cases are too few for a pass. Of 6 processes that grew the metal, it grew it in 3, but all of those are just old cases with one more dose. In 6 that grew an oxide or a nitride, it grew no metal, but nothing else either. For 7 precursors, its temperatures of decomposition were a mean 219 K from the published ones (42% of the absolute temperature; +162 K with its sign), or 120 K (23%; +40 K) if their carbon can become graphite, against 85 K for guessing their median. Many of the published ones are only upper bounds, and one is disputed. On the old cases, which are no test of the changes, it grew the metal in 19 of the 24 that did (RPBE in 4, and rev-vdW-DF2 in 2 if every adsorbate crowds every other), and wrongly in 3 of the 11 that didn't. It was off by 78 K (16%; +58 K) in 18 lowest reported temperatures of growth, against 47 K for guessing, and by 267 K (50%; +255 K) in 8 of decomposition, or 126 K (24%; +37 K) with graphite, against 86 K. Temperatures outside 50 to 650 °C count as those ends, and without graphite 9 of the 15 precursors didn't decompose below 650 °C. Most of the processes that grew the metal burn the ligands of Ru, Rh or Ir, and none confirms the model's growth from a chloride, or of a silicide or an aluminide. The model also missed our pass mark on published processes for Co, Cu, Ni, Pt, W and four nitrides, with no silicide or aluminide among them. They were listed beforehand, but the model was then changed after runs on closely related cycles, and a few weren't calculated. In rev-vdW-DF2 it grew the metal in 13 of 15 that did (7 if every adsorbate crowds every other, and 4 in RPBE), though two of those were only a Cu precursor's own decomposition. The count stayed at 13 until more of nitrogen's steps were added, which made it 14, but that came after these results had been seen, so the gain is no test. It grew the metal in just 2 of 12 more that had been set aside as poorer tests. It grew a conducting nitride in 2 of 10 that did, and only from 450 °C. Of 28 that gave an oxide, another nitride or nothing, it wrongly grew the conductor in 11 (4 with that crowding), and nothing in 14. With O₂ or O₃ as the only co-reactant, all 12 processes of Co, Cu, Ni and W really gave oxides, but it gave the metal in 7. It was off by a mean 122 K (23% of the absolute temperature; +89 K with its sign) in 11 lowest reported temperatures of growth, most of all on the nitrides, against 79 K for guessing their median. In 11 temperatures of decomposition, many only bounds and none on Cu or Ni, it was off by 264 K (51%; +264 K), or 135 K (26%; +84 K) with graphite, against 66 K. Those figures count as 650 °C the 2 that didn't grow below that, and the 7 that didn't decompose (1 with graphite)."], "members": [{"member": "Rh(C2H4)2Cp", "note": "None up to 923 K in optB88-vdW and RPBE. With shared crowding, none. At 300 °C rev-vdW-DF2 favours solid C after Rh(C2H4)2Cp, by 0.91 eV an atom; and C after SiHCl3, by 0.80 eV an atom. The model keeps such atoms on top, for another dose to remove, so a real film may be less pure, or that solid. At 300 °C in rev-vdW-DF2; 400 °C in r²SCAN+rVV10 the deposit's ratio of Si to Rh is over an eighth off 1, so some or all of it is another silicide or the metal, though it counts as RhSi. The precursor's carbon has no sink in the model's main runs, so any that stays shuts the face, and limits the growth by assumption. A lack of deposition by the precursor alone, or a window's upper end, is therefore no sign that it's stable. In the other limit, if its carbon can also become graphite with no barrier, which may be too easy, the precursor alone first goes on depositing at 600 °C in rev-vdW-DF2. Only bare C atoms and chains become graphite, so any other fragments can jam the face, and delay that by over 100 K. In rev-vdW-DF2 at 350 to 400 °C a dose converts or removes nearly all of the main solid in the one layer within reach, so with a deeper reach it might go on.", "rev-vdW-DF2": 548.0, "r²SCAN+rVV10": 598.0}, {"member": "Rh(CH2CHCH2)(CO)2", "note": "None up to 923 K in rev-vdW-DF2, r²SCAN+rVV10, optB88-vdW and RPBE. Any metal from the precursor by itself grows at this compound face's rates, though it would soon cover the face, so such growth may be false. The precursor's carbon has no sink in the model's main runs, so any that stays shuts the face, and limits the growth by assumption. A lack of deposition by the precursor alone, or a window's upper end, is therefore no sign that it's stable. In the other limit, if its carbon can also become graphite with no barrier, which may be too easy, the precursor alone first goes on depositing at 300 °C in rev-vdW-DF2. Only bare C atoms and chains become graphite, so any other fragments can jam the face, and delay that by over 100 K."}, {"member": "Rh(CH2CHCH2)3", "note": "None up to 923 K in rev-vdW-DF2 and optB88-vdW. The cycles already deposit from 623 K in RPBE (solid C), and only the favouring of that solid keeps this from counting. How much of it would form wasn't calculated. At 350 °C in r²SCAN+rVV10 the deposit's ratio of Si to Rh is over an eighth off 1, so some or all of it is another silicide or the metal, though it counts as RhSi. Any metal from the precursor by itself grows at this compound face's rates, though it would soon cover the face, so such growth may be false. As the precursor lands, a ligand already lets go of much of its hold on the metal, so its binding includes that, and its first barriers aren't those of the whole molecule. Whether a search finds such a form is partly chance, and can make similar precursors' binding differ by over 2 eV. The precursor's carbon has no sink in the model's main runs, so any that stays shuts the face, and limits the growth by assumption. A lack of deposition by the precursor alone, or a window's upper end, is therefore no sign that it's stable. In the other limit, if its carbon can also become graphite with no barrier, which may be too easy, the precursor alone first goes on depositing at 300 °C in rev-vdW-DF2. Only bare C atoms and chains become graphite, so any other fragments can jam the face, and delay that by over 100 K. In rev-vdW-DF2 at 300 to 325 °C a dose converts or removes nearly all of the main solid in the one layer within reach, so with a deeper reach it might go on.", "r²SCAN+rVV10": 623.0, "RPBE": 698.0}, {"member": "Rh(Me-amd)(CO)2", "note": "None up to 923 K in rev-vdW-DF2, r²SCAN+rVV10, optB88-vdW and RPBE. Any metal from the precursor by itself grows at this compound face's rates, though it would soon cover the face, so such growth may be false. As the precursor lands, a ligand already lets go of much of its hold on the metal, so its binding includes that, and its first barriers aren't those of the whole molecule. Whether a search finds such a form is partly chance, and can make similar precursors' binding differ by over 2 eV. The precursor's carbon has no sink in the model's main runs, so any that stays shuts the face, and limits the growth by assumption. A lack of deposition by the precursor alone, or a window's upper end, is therefore no sign that it's stable. In the other limit, if its carbon can also become graphite with no barrier, which may be too easy, the precursor alone first goes on depositing at 175 °C in rev-vdW-DF2. Only bare C atoms and chains become graphite, so any other fragments can jam the face, and delay that by over 100 K."}, {"member": "Rh(acac)(CO)2", "note": "None up to 923 K in rev-vdW-DF2, r²SCAN+rVV10, optB88-vdW and RPBE. The cycles already deposit from 573 K in rev-vdW-DF2 (solid C), 623 K in r²SCAN+rVV10 (solid SiO2) and 523 K in optB88-vdW (solid SiO2), and only the favouring of that solid keeps this from counting. How much of it would form wasn't calculated. Any metal from the precursor by itself grows at this compound face's rates, though it would soon cover the face, so such growth may be false. As the precursor lands, a ligand already lets go of much of its hold on the metal, so its binding includes that, and its first barriers aren't those of the whole molecule. Whether a search finds such a form is partly chance, and can make similar precursors' binding differ by over 2 eV. The precursor's carbon has no sink in the model's main runs, so any that stays shuts the face, and limits the growth by assumption. A lack of deposition by the precursor alone, or a window's upper end, is therefore no sign that it's stable. In the other limit, if its carbon can also become graphite with no barrier, which may be too easy, the precursor alone first goes on depositing at 575 °C in rev-vdW-DF2. Only bare C atoms and chains become graphite, so any other fragments can jam the face, and delay that by over 100 K. In rev-vdW-DF2 at 350 to 375 °C a dose converts or removes nearly all of the main solid in the one layer within reach, so with a deeper reach it might go on."}, {"member": "Rh(acac)3", "note": "None up to 923 K in rev-vdW-DF2, optB88-vdW and RPBE. The cycles already deposit from 548 K in rev-vdW-DF2 (solid SiO2), 598 K in r²SCAN+rVV10 (solid SiO2) and 548 K in optB88-vdW (solid SiO2), and only the favouring of that solid keeps this from counting. How much of it would form wasn't calculated. At 450 °C in r²SCAN+rVV10 the deposit's ratio of Si to Rh is over an eighth off 1, so some or all of it is another silicide or the metal, though it counts as RhSi. Any metal from the precursor by itself grows at this compound face's rates, though it would soon cover the face, so such growth may be false. The precursor's carbon has no sink in the model's main runs, so any that stays shuts the face, and limits the growth by assumption. A lack of deposition by the precursor alone, or a window's upper end, is therefore no sign that it's stable. In the other limit, if its carbon can also become graphite with no barrier, which may be too easy, the precursor alone first goes on depositing at 375 °C in rev-vdW-DF2. Only bare C atoms and chains become graphite, so any other fragments can jam the face, and delay that by over 100 K. Growth counts as self-limited at 475 to 500 °C in rev-vdW-DF2, though it's unlimited at a lower temperature. Only thresholds tell the two apart, so it may still rise in step with the dose. In rev-vdW-DF2 at 375 to 400 °C a dose converts or removes nearly all of the main solid in the one layer within reach, so with a deeper reach it might go on.", "r²SCAN+rVV10": 698.0}, {"member": "RhCl3", "note": "None up to 923 K in rev-vdW-DF2, r²SCAN+rVV10, optB88-vdW and RPBE. Any metal from the precursor by itself grows at this compound face's rates, though it would soon cover the face, so such growth may be false. In rev-vdW-DF2, if it is as volatile as RhI3, RhCl3's dose is over 10,000 times its vapour pressure at 50 to 575 °C, so it would probably just condense there. The model doesn't let it, so any growth there may be false. Near or below the simulated amounts of Cl*, DFT's layers rebuild the face or react, so their saturation is unsure, and a real face may go on reacting."}, {"member": "RhCp(CO)2", "note": "With shared crowding, none. The cycles already deposit from 673 K in RPBE (solid C), and only the favouring of that solid keeps this from counting. How much of it would form wasn't calculated. At 275 °C rev-vdW-DF2 favours solid C after RhCp(CO)2, by 0.98 eV an atom; and C after SiHCl3, by 0.70 eV an atom. The model keeps such atoms on top, for another dose to remove, so a real film may be less pure, or that solid. At 375 °C in r²SCAN+rVV10; 550 °C in RPBE the deposit's ratio of Si to Rh is over an eighth off 1, so some or all of it is another silicide or the metal, though it counts as RhSi. The precursor's carbon has no sink in the model's main runs, so any that stays shuts the face, and limits the growth by assumption. A lack of deposition by the precursor alone, or a window's upper end, is therefore no sign that it's stable. In the other limit, if its carbon can also become graphite with no barrier, which may be too easy, the precursor alone first goes on depositing at 625 °C in rev-vdW-DF2. Only bare C atoms and chains become graphite, so any other fragments can jam the face, and delay that by over 100 K. In rev-vdW-DF2 at 350 to 375 °C a dose converts or removes nearly all of the main solid in the one layer within reach, so with a deeper reach it might go on.", "rev-vdW-DF2": 548.0, "r²SCAN+rVV10": 598.0, "optB88-vdW": 523.0, "RPBE": 773.0}, {"member": "RhF6", "note": "None up to 923 K in rev-vdW-DF2, r²SCAN+rVV10, optB88-vdW and RPBE. Up to 400 °C the film is etched as RhF5 in only some functionals (300 to 400 °C in RPBE), so that may be their error. Near or below the simulated amounts of F*, DFT's layers rebuild the face or react, so their saturation is unsure, and a real face may go on reacting."}, {"member": "RhH(PF3)4", "note": "None up to 923 K in rev-vdW-DF2, optB88-vdW and RPBE. The cycles already deposit from 573 K in optB88-vdW (solid Rh2P), and only the favouring of that solid keeps this from counting. How much of it would form wasn't calculated. Any metal from the precursor by itself grows at this compound face's rates, though it would soon cover the face, so such growth may be false. ", "r²SCAN+rVV10": 598.0}, {"member": "[RhCl(CO)2]2", "note": "None up to 923 K in rev-vdW-DF2, optB88-vdW and RPBE. At 125 and 450 °C in r²SCAN+rVV10 the deposit's ratio of Si to Rh is over an eighth off 1, so some or all of it is another silicide or the metal, though it counts as RhSi. Any metal from the precursor by itself grows at this compound face's rates, though it would soon cover the face, so such growth may be false. The precursor's carbon has no sink in the model's main runs, so any that stays shuts the face, and limits the growth by assumption. A lack of deposition by the precursor alone, or a window's upper end, is therefore no sign that it's stable. In the other limit, if its carbon can also become graphite with no barrier, which may be too easy, the precursor alone first goes on depositing at 325 °C in rev-vdW-DF2. Only bare C atoms and chains become graphite, so any other fragments can jam the face, and delay that by over 100 K. RhCl3 (which is assumed to be as volatile as RhI3) leaves as fast as its vapour pressure in the model allows at 550 to 625 °C in r²SCAN+rVV10. That rate is an upper bound, and the pressure can be several powers of ten off, so any etching, onset or end of growth there is unsure. In rev-vdW-DF2 at 350 to 400 °C a dose converts or removes nearly all of the main solid in the one layer within reach, so with a deeper reach it might go on. Near or below the simulated amounts of Cl*, DFT's layers rebuild the face or react, so their saturation is unsure, and a real face may go on reacting.", "r²SCAN+rVV10": 398.0}, {"member": "[RhCl(PF3)2]2", "note": "None up to 923 K in optB88-vdW and RPBE. With shared crowding, none. At 250 °C rev-vdW-DF2 favours solid RhP2 after [RhCl(PF3)2]2, by 0.20 eV an atom; and Rh2P after SiHCl3, by 0.16 eV an atom. The model keeps such atoms on top, for another dose to remove, so a real film may be less pure, or that solid. At 450 to 475 °C in r²SCAN+rVV10 the deposit's ratio of Si to Rh is over an eighth off 1, so some or all of it is another silicide or the metal, though it counts as RhSi. Any metal from the precursor by itself grows at this compound face's rates, though it would soon cover the face, so such growth may be false. In rev-vdW-DF2 at 275 and 325 to 400 °C a dose converts or removes nearly all of the main solid in the one layer within reach, so with a deeper reach it might go on. Near or below the simulated amounts of Cl*, DFT's layers rebuild the face or react, so their saturation is unsure, and a real face may go on reacting.", "rev-vdW-DF2": 498.0, "r²SCAN+rVV10": 723.0}], "agreement": {"all methods but RPBE": {"on_each_member's_sign": {"agree": 3, "disagree": 0}, "on_each_pair's_order": {"agree": 0, "disagree": 2, "too_close_to_tell": 1}}, "all methods": {"on_each_member's_sign": {"agree": 4, "disagree": 0}, "on_each_pair's_order": {"agree": 0, "disagree": 2, "too_close_to_tell": 2}}, "rev-vdW-DF2 against r²SCAN+rVV10": {"on_each_member's_sign": {"agree": 3, "disagree": 0}, "on_each_pair's_order": {"agree": 0, "disagree": 2, "too_close_to_tell": 1}, "mean_difference": -108.0, "mean_absolute_difference_as_percent_of_the_mean_size": 16.9, "mean_absolute_difference_in_changes_between_members_as_percent_of_their_mean_size": 140.0}, "RPBE against r²SCAN+rVV10": {"on_each_member's_sign": {"agree": 2, "disagree": 0}, "on_each_pair's_order": {"agree": 0, "disagree": 0, "too_close_to_tell": 1}, "mean_difference": 125.0, "mean_absolute_difference_as_percent_of_the_mean_size": 20.5, "mean_absolute_difference_in_changes_between_members_as_percent_of_their_mean_size": null}}}, {"quantity": "the lowest temperature at which the precursor by itself goes on depositing its metal, or a carbide, nitride, oxide or phosphide of it, in K", "methods_and_checks": ["Our own mean-field simulations of thermal ALD on one face of the film, every 25 °C from 50 to 650 °C, with rate constants from plane-wave DFT: rev-vdW-DF2's structures and vibrations, and each functional's single points. Doses are 10 Pa of the precursor for 2 s and 100 Pa of each co-reactant for 10 s. optB88-vdW is close kin to rev-vdW-DF2, and RPBE has no dispersion, which can give a molecule a false barrier to landing. The model has only the film's own surface and buries free carbon only where a quantity says so, so it can miss the decomposition that ends a real window. It assumes that by-products never return, so that an uphill cycle can run, that a dose of Si or B limits itself, and that just one layer of a compound film can react in a cycle, and mixes freely. It also assumes that H and a co-reactant's own species don't crowd the precursor's, though in DFT's layers they do. Many windows rest on that, so a note gives rev-vdW-DF2's value with shared crowding where it differs. Each cycle has its own list of steps, whose choice can change a carbon-bearing precursor's growth hundreds of times, and decide whether there is any. A full layer can jam, since a step's products need their whole size in it, which can give a false lack of growth. Growth can be very sensitive to those sizes: making one residue 7% smaller cut one cycle's a hundredfold, and giving fragments that differ only in H their own sizes, in place of one, moved some onsets by over 200 K, in several functionals alike. Growth counts as the film's where it's near its composition, the precursor doesn't go on depositing with its residues, and no one foreign solid stays favoured, with over one atom a nm² of its foreign elements on the face, through all the doses (in unlimited growth, the precursor's) of the last cycle, or of most of the last ones where they swing. One usually is after some dose, so a real film may be impure. Growth doesn't count as self-limited where a longer dose of the precursor, or of a co-reactant with Al or Zn, was found to raise the deposit steeply, to several layers. All four functionals put every checked deposition from a halide, a carbonyl or RuO4 too far uphill, by about half of its enthalpy's mean size, so a lack of growth, or etching, may be false even where they agree. This model missed our pass mark against published processes (70% of each outcome right, and temperatures within 50 K, better than guessing their median and 75% in order). So did an earlier version, whose cases guided its changes. It ran at its own doses, on flat faces, and is fitted to no case, but wasn't built blind to any. Growth counted, self-limited or not, at any temperature that the paper tried, unless one foreign solid stayed favoured. The figures are rev-vdW-DF2's. Its new cases are too few for a pass. Of 6 processes that grew the metal, it grew it in 3, but all of those are just old cases with one more dose. In 6 that grew an oxide or a nitride, it grew no metal, but nothing else either. For 7 precursors, its temperatures of decomposition were a mean 219 K from the published ones (42% of the absolute temperature; +162 K with its sign), or 120 K (23%; +40 K) if their carbon can become graphite, against 85 K for guessing their median. Many of the published ones are only upper bounds, and one is disputed. On the old cases, which are no test of the changes, it grew the metal in 19 of the 24 that did (RPBE in 4, and rev-vdW-DF2 in 2 if every adsorbate crowds every other), and wrongly in 3 of the 11 that didn't. It was off by 78 K (16%; +58 K) in 18 lowest reported temperatures of growth, against 47 K for guessing, and by 267 K (50%; +255 K) in 8 of decomposition, or 126 K (24%; +37 K) with graphite, against 86 K. Temperatures outside 50 to 650 °C count as those ends, and without graphite 9 of the 15 precursors didn't decompose below 650 °C. Most of the processes that grew the metal burn the ligands of Ru, Rh or Ir, and none confirms the model's growth from a chloride, or of a silicide or an aluminide. The model also missed our pass mark on published processes for Co, Cu, Ni, Pt, W and four nitrides, with no silicide or aluminide among them. They were listed beforehand, but the model was then changed after runs on closely related cycles, and a few weren't calculated. In rev-vdW-DF2 it grew the metal in 13 of 15 that did (7 if every adsorbate crowds every other, and 4 in RPBE), though two of those were only a Cu precursor's own decomposition. The count stayed at 13 until more of nitrogen's steps were added, which made it 14, but that came after these results had been seen, so the gain is no test. It grew the metal in just 2 of 12 more that had been set aside as poorer tests. It grew a conducting nitride in 2 of 10 that did, and only from 450 °C. Of 28 that gave an oxide, another nitride or nothing, it wrongly grew the conductor in 11 (4 with that crowding), and nothing in 14. With O₂ or O₃ as the only co-reactant, all 12 processes of Co, Cu, Ni and W really gave oxides, but it gave the metal in 7. It was off by a mean 122 K (23% of the absolute temperature; +89 K with its sign) in 11 lowest reported temperatures of growth, most of all on the nitrides, against 79 K for guessing their median. In 11 temperatures of decomposition, many only bounds and none on Cu or Ni, it was off by 264 K (51%; +264 K), or 135 K (26%; +84 K) with graphite, against 66 K. Those figures count as 650 °C the 2 that didn't grow below that, and the 7 that didn't decompose (1 with graphite)."], "members": [{"member": "Rh(C2H4)2Cp", "note": "No temperature can be given in rev-vdW-DF2, r²SCAN+rVV10, optB88-vdW and RPBE. The precursor's carbon has no sink in the model's main runs, so any that stays shuts the face, and limits the growth by assumption. A lack of deposition by the precursor alone, or a window's upper end, is therefore no sign that it's stable. In the other limit, if its carbon can also become graphite with no barrier, which may be too easy, the precursor alone first goes on depositing at 600 °C in rev-vdW-DF2. Only bare C atoms and chains become graphite, so any other fragments can jam the face, and delay that by over 100 K."}, {"member": "Rh(CH2CHCH2)(CO)2", "note": "Any metal from the precursor by itself grows at this compound face's rates, though it would soon cover the face, so such growth may be false. The precursor's carbon has no sink in the model's main runs, so any that stays shuts the face, and limits the growth by assumption. A lack of deposition by the precursor alone, or a window's upper end, is therefore no sign that it's stable. In the other limit, if its carbon can also become graphite with no barrier, which may be too easy, the precursor alone first goes on depositing at 300 °C in rev-vdW-DF2. Only bare C atoms and chains become graphite, so any other fragments can jam the face, and delay that by over 100 K.", "rev-vdW-DF2": 573.0, "r²SCAN+rVV10": 598.0, "optB88-vdW": 598.0, "RPBE": 498.0}, {"member": "Rh(CH2CHCH2)3", "note": "With shared crowding, 598 K. Any metal from the precursor by itself grows at this compound face's rates, though it would soon cover the face, so such growth may be false. As the precursor lands, a ligand already lets go of much of its hold on the metal, so its binding includes that, and its first barriers aren't those of the whole molecule. Whether a search finds such a form is partly chance, and can make similar precursors' binding differ by over 2 eV. The precursor's carbon has no sink in the model's main runs, so any that stays shuts the face, and limits the growth by assumption. A lack of deposition by the precursor alone, or a window's upper end, is therefore no sign that it's stable. In the other limit, if its carbon can also become graphite with no barrier, which may be too easy, the precursor alone first goes on depositing at 300 °C in rev-vdW-DF2. Only bare C atoms and chains become graphite, so any other fragments can jam the face, and delay that by over 100 K.", "rev-vdW-DF2": 573.0, "r²SCAN+rVV10": 623.0, "optB88-vdW": 623.0, "RPBE": 598.0}, {"member": "Rh(Me-amd)(CO)2", "note": "Any metal from the precursor by itself grows at this compound face's rates, though it would soon cover the face, so such growth may be false. As the precursor lands, a ligand already lets go of much of its hold on the metal, so its binding includes that, and its first barriers aren't those of the whole molecule. Whether a search finds such a form is partly chance, and can make similar precursors' binding differ by over 2 eV. The precursor's carbon has no sink in the model's main runs, so any that stays shuts the face, and limits the growth by assumption. A lack of deposition by the precursor alone, or a window's upper end, is therefore no sign that it's stable. In the other limit, if its carbon can also become graphite with no barrier, which may be too easy, the precursor alone first goes on depositing at 175 °C in rev-vdW-DF2. Only bare C atoms and chains become graphite, so any other fragments can jam the face, and delay that by over 100 K.", "r²SCAN+rVV10": 473.0, "optB88-vdW": 423.0, "RPBE": 473.0}, {"member": "Rh(acac)(CO)2", "note": "No temperature can be given in r²SCAN+rVV10. Any metal from the precursor by itself grows at this compound face's rates, though it would soon cover the face, so such growth may be false. As the precursor lands, a ligand already lets go of much of its hold on the metal, so its binding includes that, and its first barriers aren't those of the whole molecule. Whether a search finds such a form is partly chance, and can make similar precursors' binding differ by over 2 eV. The precursor's carbon has no sink in the model's main runs, so any that stays shuts the face, and limits the growth by assumption. A lack of deposition by the precursor alone, or a window's upper end, is therefore no sign that it's stable. In the other limit, if its carbon can also become graphite with no barrier, which may be too easy, the precursor alone first goes on depositing at 575 °C in rev-vdW-DF2. Only bare C atoms and chains become graphite, so any other fragments can jam the face, and delay that by over 100 K.", "rev-vdW-DF2": 848.0, "optB88-vdW": 898.0, "RPBE": 823.0}, {"member": "Rh(acac)3", "note": "No temperature can be given in r²SCAN+rVV10 and RPBE. With shared crowding, 748 K. Any metal from the precursor by itself grows at this compound face's rates, though it would soon cover the face, so such growth may be false. The precursor's carbon has no sink in the model's main runs, so any that stays shuts the face, and limits the growth by assumption. A lack of deposition by the precursor alone, or a window's upper end, is therefore no sign that it's stable. In the other limit, if its carbon can also become graphite with no barrier, which may be too easy, the precursor alone first goes on depositing at 375 °C in rev-vdW-DF2. Only bare C atoms and chains become graphite, so any other fragments can jam the face, and delay that by over 100 K.", "rev-vdW-DF2": 673.0, "optB88-vdW": 923.0}, {"member": "RhCl3", "note": "Any metal from the precursor by itself grows at this compound face's rates, though it would soon cover the face, so such growth may be false. In rev-vdW-DF2, if it is as volatile as RhI3, RhCl3's dose is over 10,000 times its vapour pressure at 50 to 575 °C, so it would probably just condense there. The model doesn't let it, so any growth there may be false. Near or below the simulated amounts of Cl*, DFT's layers rebuild the face or react, so their saturation is unsure, and a real face may go on reacting.", "rev-vdW-DF2": 423.0, "r²SCAN+rVV10": 498.0, "optB88-vdW": 423.0, "RPBE": 348.0}, {"member": "RhCp(CO)2", "note": "No temperature can be given in rev-vdW-DF2, r²SCAN+rVV10, optB88-vdW and RPBE. The precursor's carbon has no sink in the model's main runs, so any that stays shuts the face, and limits the growth by assumption. A lack of deposition by the precursor alone, or a window's upper end, is therefore no sign that it's stable. In the other limit, if its carbon can also become graphite with no barrier, which may be too easy, the precursor alone first goes on depositing at 625 °C in rev-vdW-DF2. Only bare C atoms and chains become graphite, so any other fragments can jam the face, and delay that by over 100 K."}, {"member": "RhF6", "note": "None up to 923 K in rev-vdW-DF2, r²SCAN+rVV10, optB88-vdW and RPBE. Near or below the simulated amounts of F*, DFT's layers rebuild the face or react, so their saturation is unsure, and a real face may go on reacting."}, {"member": "RhH(PF3)4", "note": "None up to 923 K in RPBE. Any metal from the precursor by itself grows at this compound face's rates, though it would soon cover the face, so such growth may be false.", "rev-vdW-DF2": 848.0, "r²SCAN+rVV10": 848.0, "optB88-vdW": 773.0}, {"member": "[RhCl(CO)2]2", "note": "Any metal from the precursor by itself grows at this compound face's rates, though it would soon cover the face, so such growth may be false. The precursor's carbon has no sink in the model's main runs, so any that stays shuts the face, and limits the growth by assumption. A lack of deposition by the precursor alone, or a window's upper end, is therefore no sign that it's stable. In the other limit, if its carbon can also become graphite with no barrier, which may be too easy, the precursor alone first goes on depositing at 325 °C in rev-vdW-DF2. Only bare C atoms and chains become graphite, so any other fragments can jam the face, and delay that by over 100 K. RhCl3 (which is assumed to be as volatile as RhI3) leaves as fast as its vapour pressure in the model allows at 550 to 625 °C in r²SCAN+rVV10. That rate is an upper bound, and the pressure can be several powers of ten off, so any etching, onset or end of growth there is unsure. Near or below the simulated amounts of Cl*, DFT's layers rebuild the face or react, so their saturation is unsure, and a real face may go on reacting.", "rev-vdW-DF2": 598.0, "r²SCAN+rVV10": 648.0, "optB88-vdW": 623.0, "RPBE": 648.0}, {"member": "[RhCl(PF3)2]2", "note": "Any metal from the precursor by itself grows at this compound face's rates, though it would soon cover the face, so such growth may be false. Near or below the simulated amounts of Cl*, DFT's layers rebuild the face or react, so their saturation is unsure, and a real face may go on reacting.", "rev-vdW-DF2": 648.0, "r²SCAN+rVV10": 723.0, "optB88-vdW": 673.0, "RPBE": 748.0}]}, {"quantity": "the lowest temperature at which one dose of the precursor by itself leaves a C atom a nm² in broken ligands, in K", "methods_and_checks": ["Our own mean-field simulations of thermal ALD on one face of the film, every 25 °C from 50 to 650 °C, with rate constants from plane-wave DFT: rev-vdW-DF2's structures and vibrations, and each functional's single points. Doses are 10 Pa of the precursor for 2 s and 100 Pa of each co-reactant for 10 s. optB88-vdW is close kin to rev-vdW-DF2, and RPBE has no dispersion, which can give a molecule a false barrier to landing. The model has only the film's own surface and buries free carbon only where a quantity says so, so it can miss the decomposition that ends a real window. It assumes that by-products never return, so that an uphill cycle can run, that a dose of Si or B limits itself, and that just one layer of a compound film can react in a cycle, and mixes freely. It also assumes that H and a co-reactant's own species don't crowd the precursor's, though in DFT's layers they do. Many windows rest on that, so a note gives rev-vdW-DF2's value with shared crowding where it differs. Each cycle has its own list of steps, whose choice can change a carbon-bearing precursor's growth hundreds of times, and decide whether there is any. A full layer can jam, since a step's products need their whole size in it, which can give a false lack of growth. Growth can be very sensitive to those sizes: making one residue 7% smaller cut one cycle's a hundredfold, and giving fragments that differ only in H their own sizes, in place of one, moved some onsets by over 200 K, in several functionals alike. Growth counts as the film's where it's near its composition, the precursor doesn't go on depositing with its residues, and no one foreign solid stays favoured, with over one atom a nm² of its foreign elements on the face, through all the doses (in unlimited growth, the precursor's) of the last cycle, or of most of the last ones where they swing. One usually is after some dose, so a real film may be impure. Growth doesn't count as self-limited where a longer dose of the precursor, or of a co-reactant with Al or Zn, was found to raise the deposit steeply, to several layers. All four functionals put every checked deposition from a halide, a carbonyl or RuO4 too far uphill, by about half of its enthalpy's mean size, so a lack of growth, or etching, may be false even where they agree. This model missed our pass mark against published processes (70% of each outcome right, and temperatures within 50 K, better than guessing their median and 75% in order). So did an earlier version, whose cases guided its changes. It ran at its own doses, on flat faces, and is fitted to no case, but wasn't built blind to any. Growth counted, self-limited or not, at any temperature that the paper tried, unless one foreign solid stayed favoured. The figures are rev-vdW-DF2's. Its new cases are too few for a pass. Of 6 processes that grew the metal, it grew it in 3, but all of those are just old cases with one more dose. In 6 that grew an oxide or a nitride, it grew no metal, but nothing else either. For 7 precursors, its temperatures of decomposition were a mean 219 K from the published ones (42% of the absolute temperature; +162 K with its sign), or 120 K (23%; +40 K) if their carbon can become graphite, against 85 K for guessing their median. Many of the published ones are only upper bounds, and one is disputed. On the old cases, which are no test of the changes, it grew the metal in 19 of the 24 that did (RPBE in 4, and rev-vdW-DF2 in 2 if every adsorbate crowds every other), and wrongly in 3 of the 11 that didn't. It was off by 78 K (16%; +58 K) in 18 lowest reported temperatures of growth, against 47 K for guessing, and by 267 K (50%; +255 K) in 8 of decomposition, or 126 K (24%; +37 K) with graphite, against 86 K. Temperatures outside 50 to 650 °C count as those ends, and without graphite 9 of the 15 precursors didn't decompose below 650 °C. Most of the processes that grew the metal burn the ligands of Ru, Rh or Ir, and none confirms the model's growth from a chloride, or of a silicide or an aluminide. The model also missed our pass mark on published processes for Co, Cu, Ni, Pt, W and four nitrides, with no silicide or aluminide among them. They were listed beforehand, but the model was then changed after runs on closely related cycles, and a few weren't calculated. In rev-vdW-DF2 it grew the metal in 13 of 15 that did (7 if every adsorbate crowds every other, and 4 in RPBE), though two of those were only a Cu precursor's own decomposition. The count stayed at 13 until more of nitrogen's steps were added, which made it 14, but that came after these results had been seen, so the gain is no test. It grew the metal in just 2 of 12 more that had been set aside as poorer tests. It grew a conducting nitride in 2 of 10 that did, and only from 450 °C. Of 28 that gave an oxide, another nitride or nothing, it wrongly grew the conductor in 11 (4 with that crowding), and nothing in 14. With O₂ or O₃ as the only co-reactant, all 12 processes of Co, Cu, Ni and W really gave oxides, but it gave the metal in 7. It was off by a mean 122 K (23% of the absolute temperature; +89 K with its sign) in 11 lowest reported temperatures of growth, most of all on the nitrides, against 79 K for guessing their median. In 11 temperatures of decomposition, many only bounds and none on Cu or Ni, it was off by 264 K (51%; +264 K), or 135 K (26%; +84 K) with graphite, against 66 K. Those figures count as 650 °C the 2 that didn't grow below that, and the 7 that didn't decompose (1 with graphite)."], "members": [{"member": "Rh(C2H4)2Cp", "note": "None up to 923 K in RPBE. Perhaps lower in rev-vdW-DF2 and r²SCAN+rVV10. The precursor's carbon has no sink in the model's main runs, so any that stays shuts the face, and limits the growth by assumption. A lack of deposition by the precursor alone, or a window's upper end, is therefore no sign that it's stable. In the other limit, if its carbon can also become graphite with no barrier, which may be too easy, the precursor alone first goes on depositing at 600 °C in rev-vdW-DF2. Only bare C atoms and chains become graphite, so any other fragments can jam the face, and delay that by over 100 K.", "rev-vdW-DF2": 323.0, "r²SCAN+rVV10": 323.0, "optB88-vdW": 573.0}, {"member": "Rh(CH2CHCH2)(CO)2", "note": "Perhaps lower in optB88-vdW. With shared crowding, 498 K. Any metal from the precursor by itself grows at this compound face's rates, though it would soon cover the face, so such growth may be false. The precursor's carbon has no sink in the model's main runs, so any that stays shuts the face, and limits the growth by assumption. A lack of deposition by the precursor alone, or a window's upper end, is therefore no sign that it's stable. In the other limit, if its carbon can also become graphite with no barrier, which may be too easy, the precursor alone first goes on depositing at 300 °C in rev-vdW-DF2. Only bare C atoms and chains become graphite, so any other fragments can jam the face, and delay that by over 100 K.", "rev-vdW-DF2": 348.0, "optB88-vdW": 323.0}, {"member": "Rh(CH2CHCH2)3", "note": "Perhaps lower in rev-vdW-DF2, r²SCAN+rVV10 and optB88-vdW. Any metal from the precursor by itself grows at this compound face's rates, though it would soon cover the face, so such growth may be false. As the precursor lands, a ligand already lets go of much of its hold on the metal, so its binding includes that, and its first barriers aren't those of the whole molecule. Whether a search finds such a form is partly chance, and can make similar precursors' binding differ by over 2 eV. The precursor's carbon has no sink in the model's main runs, so any that stays shuts the face, and limits the growth by assumption. A lack of deposition by the precursor alone, or a window's upper end, is therefore no sign that it's stable. In the other limit, if its carbon can also become graphite with no barrier, which may be too easy, the precursor alone first goes on depositing at 300 °C in rev-vdW-DF2. Only bare C atoms and chains become graphite, so any other fragments can jam the face, and delay that by over 100 K.", "rev-vdW-DF2": 323.0, "r²SCAN+rVV10": 323.0, "optB88-vdW": 323.0, "RPBE": 398.0}, {"member": "Rh(Me-amd)(CO)2", "note": "Perhaps lower in rev-vdW-DF2, r²SCAN+rVV10, optB88-vdW and RPBE. With shared crowding, 423 K. Any metal from the precursor by itself grows at this compound face's rates, though it would soon cover the face, so such growth may be false. As the precursor lands, a ligand already lets go of much of its hold on the metal, so its binding includes that, and its first barriers aren't those of the whole molecule. Whether a search finds such a form is partly chance, and can make similar precursors' binding differ by over 2 eV. The precursor's carbon has no sink in the model's main runs, so any that stays shuts the face, and limits the growth by assumption. A lack of deposition by the precursor alone, or a window's upper end, is therefore no sign that it's stable. In the other limit, if its carbon can also become graphite with no barrier, which may be too easy, the precursor alone first goes on depositing at 175 °C in rev-vdW-DF2. Only bare C atoms and chains become graphite, so any other fragments can jam the face, and delay that by over 100 K.", "rev-vdW-DF2": 323.0, "r²SCAN+rVV10": 323.0, "optB88-vdW": 323.0, "RPBE": 323.0}, {"member": "Rh(acac)(CO)2", "note": "Perhaps lower in rev-vdW-DF2, r²SCAN+rVV10, optB88-vdW and RPBE. Any metal from the precursor by itself grows at this compound face's rates, though it would soon cover the face, so such growth may be false. As the precursor lands, a ligand already lets go of much of its hold on the metal, so its binding includes that, and its first barriers aren't those of the whole molecule. Whether a search finds such a form is partly chance, and can make similar precursors' binding differ by over 2 eV. The precursor's carbon has no sink in the model's main runs, so any that stays shuts the face, and limits the growth by assumption. A lack of deposition by the precursor alone, or a window's upper end, is therefore no sign that it's stable. In the other limit, if its carbon can also become graphite with no barrier, which may be too easy, the precursor alone first goes on depositing at 575 °C in rev-vdW-DF2. Only bare C atoms and chains become graphite, so any other fragments can jam the face, and delay that by over 100 K.", "rev-vdW-DF2": 323.0, "r²SCAN+rVV10": 323.0, "optB88-vdW": 323.0, "RPBE": 323.0}, {"member": "Rh(acac)3", "note": "None up to 923 K in RPBE. Perhaps lower in rev-vdW-DF2, r²SCAN+rVV10 and optB88-vdW. Any metal from the precursor by itself grows at this compound face's rates, though it would soon cover the face, so such growth may be false. The precursor's carbon has no sink in the model's main runs, so any that stays shuts the face, and limits the growth by assumption. A lack of deposition by the precursor alone, or a window's upper end, is therefore no sign that it's stable. In the other limit, if its carbon can also become graphite with no barrier, which may be too easy, the precursor alone first goes on depositing at 375 °C in rev-vdW-DF2. Only bare C atoms and chains become graphite, so any other fragments can jam the face, and delay that by over 100 K.", "rev-vdW-DF2": 323.0, "r²SCAN+rVV10": 323.0, "optB88-vdW": 323.0}, {"member": "RhCp(CO)2", "note": "Perhaps lower in rev-vdW-DF2, r²SCAN+rVV10 and optB88-vdW. With shared crowding, 548 K. The precursor's carbon has no sink in the model's main runs, so any that stays shuts the face, and limits the growth by assumption. A lack of deposition by the precursor alone, or a window's upper end, is therefore no sign that it's stable. In the other limit, if its carbon can also become graphite with no barrier, which may be too easy, the precursor alone first goes on depositing at 625 °C in rev-vdW-DF2. Only bare C atoms and chains become graphite, so any other fragments can jam the face, and delay that by over 100 K.", "rev-vdW-DF2": 323.0, "r²SCAN+rVV10": 323.0, "optB88-vdW": 323.0, "RPBE": 748.0}, {"member": "[RhCl(CO)2]2", "note": "None up to 923 K in rev-vdW-DF2, r²SCAN+rVV10, optB88-vdW and RPBE. Any metal from the precursor by itself grows at this compound face's rates, though it would soon cover the face, so such growth may be false. The precursor's carbon has no sink in the model's main runs, so any that stays shuts the face, and limits the growth by assumption. A lack of deposition by the precursor alone, or a window's upper end, is therefore no sign that it's stable. In the other limit, if its carbon can also become graphite with no barrier, which may be too easy, the precursor alone first goes on depositing at 325 °C in rev-vdW-DF2. Only bare C atoms and chains become graphite, so any other fragments can jam the face, and delay that by over 100 K. RhCl3 (which is assumed to be as volatile as RhI3) leaves as fast as its vapour pressure in the model allows at 550 to 625 °C in r²SCAN+rVV10. That rate is an upper bound, and the pressure can be several powers of ten off, so any etching, onset or end of growth there is unsure. Near or below the simulated amounts of Cl*, DFT's layers rebuild the face or react, so their saturation is unsure, and a real face may go on reacting."}]}, {"quantity": "the lowest temperature at which the precursor by itself goes on depositing if its carbon can also become graphite with no barrier, in K", "methods_and_checks": ["Our own mean-field simulations of thermal ALD on one face of the film, every 25 °C from 50 to 650 °C, with rate constants from plane-wave DFT: rev-vdW-DF2's structures and vibrations, and each functional's single points. Doses are 10 Pa of the precursor for 2 s and 100 Pa of each co-reactant for 10 s. optB88-vdW is close kin to rev-vdW-DF2, and RPBE has no dispersion, which can give a molecule a false barrier to landing. The model has only the film's own surface and buries free carbon only where a quantity says so, so it can miss the decomposition that ends a real window. It assumes that by-products never return, so that an uphill cycle can run, that a dose of Si or B limits itself, and that just one layer of a compound film can react in a cycle, and mixes freely. It also assumes that H and a co-reactant's own species don't crowd the precursor's, though in DFT's layers they do. Many windows rest on that, so a note gives rev-vdW-DF2's value with shared crowding where it differs. Each cycle has its own list of steps, whose choice can change a carbon-bearing precursor's growth hundreds of times, and decide whether there is any. A full layer can jam, since a step's products need their whole size in it, which can give a false lack of growth. Growth can be very sensitive to those sizes: making one residue 7% smaller cut one cycle's a hundredfold, and giving fragments that differ only in H their own sizes, in place of one, moved some onsets by over 200 K, in several functionals alike. Growth counts as the film's where it's near its composition, the precursor doesn't go on depositing with its residues, and no one foreign solid stays favoured, with over one atom a nm² of its foreign elements on the face, through all the doses (in unlimited growth, the precursor's) of the last cycle, or of most of the last ones where they swing. One usually is after some dose, so a real film may be impure. Growth doesn't count as self-limited where a longer dose of the precursor, or of a co-reactant with Al or Zn, was found to raise the deposit steeply, to several layers. All four functionals put every checked deposition from a halide, a carbonyl or RuO4 too far uphill, by about half of its enthalpy's mean size, so a lack of growth, or etching, may be false even where they agree. This model missed our pass mark against published processes (70% of each outcome right, and temperatures within 50 K, better than guessing their median and 75% in order). So did an earlier version, whose cases guided its changes. It ran at its own doses, on flat faces, and is fitted to no case, but wasn't built blind to any. Growth counted, self-limited or not, at any temperature that the paper tried, unless one foreign solid stayed favoured. The figures are rev-vdW-DF2's. Its new cases are too few for a pass. Of 6 processes that grew the metal, it grew it in 3, but all of those are just old cases with one more dose. In 6 that grew an oxide or a nitride, it grew no metal, but nothing else either. For 7 precursors, its temperatures of decomposition were a mean 219 K from the published ones (42% of the absolute temperature; +162 K with its sign), or 120 K (23%; +40 K) if their carbon can become graphite, against 85 K for guessing their median. Many of the published ones are only upper bounds, and one is disputed. On the old cases, which are no test of the changes, it grew the metal in 19 of the 24 that did (RPBE in 4, and rev-vdW-DF2 in 2 if every adsorbate crowds every other), and wrongly in 3 of the 11 that didn't. It was off by 78 K (16%; +58 K) in 18 lowest reported temperatures of growth, against 47 K for guessing, and by 267 K (50%; +255 K) in 8 of decomposition, or 126 K (24%; +37 K) with graphite, against 86 K. Temperatures outside 50 to 650 °C count as those ends, and without graphite 9 of the 15 precursors didn't decompose below 650 °C. Most of the processes that grew the metal burn the ligands of Ru, Rh or Ir, and none confirms the model's growth from a chloride, or of a silicide or an aluminide. The model also missed our pass mark on published processes for Co, Cu, Ni, Pt, W and four nitrides, with no silicide or aluminide among them. They were listed beforehand, but the model was then changed after runs on closely related cycles, and a few weren't calculated. In rev-vdW-DF2 it grew the metal in 13 of 15 that did (7 if every adsorbate crowds every other, and 4 in RPBE), though two of those were only a Cu precursor's own decomposition. The count stayed at 13 until more of nitrogen's steps were added, which made it 14, but that came after these results had been seen, so the gain is no test. It grew the metal in just 2 of 12 more that had been set aside as poorer tests. It grew a conducting nitride in 2 of 10 that did, and only from 450 °C. Of 28 that gave an oxide, another nitride or nothing, it wrongly grew the conductor in 11 (4 with that crowding), and nothing in 14. With O₂ or O₃ as the only co-reactant, all 12 processes of Co, Cu, Ni and W really gave oxides, but it gave the metal in 7. It was off by a mean 122 K (23% of the absolute temperature; +89 K with its sign) in 11 lowest reported temperatures of growth, most of all on the nitrides, against 79 K for guessing their median. In 11 temperatures of decomposition, many only bounds and none on Cu or Ni, it was off by 264 K (51%; +264 K), or 135 K (26%; +84 K) with graphite, against 66 K. Those figures count as 650 °C the 2 that didn't grow below that, and the 7 that didn't decompose (1 with graphite)."], "members": [{"member": "Rh(C2H4)2Cp", "note": "No temperature can be given in RPBE. The precursor's carbon has no sink in the model's main runs, so any that stays shuts the face, and limits the growth by assumption. A lack of deposition by the precursor alone, or a window's upper end, is therefore no sign that it's stable. In the other limit, if its carbon can also become graphite with no barrier, which may be too easy, the precursor alone first goes on depositing at 600 °C in rev-vdW-DF2. Only bare C atoms and chains become graphite, so any other fragments can jam the face, and delay that by over 100 K.", "rev-vdW-DF2": 873.0, "r²SCAN+rVV10": 923.0, "optB88-vdW": 873.0}, {"member": "Rh(CH2CHCH2)(CO)2", "note": "Any metal from the precursor by itself grows at this compound face's rates, though it would soon cover the face, so such growth may be false. The precursor's carbon has no sink in the model's main runs, so any that stays shuts the face, and limits the growth by assumption. A lack of deposition by the precursor alone, or a window's upper end, is therefore no sign that it's stable. In the other limit, if its carbon can also become graphite with no barrier, which may be too easy, the precursor alone first goes on depositing at 300 °C in rev-vdW-DF2. Only bare C atoms and chains become graphite, so any other fragments can jam the face, and delay that by over 100 K.", "rev-vdW-DF2": 573.0, "r²SCAN+rVV10": 598.0, "optB88-vdW": 598.0, "RPBE": 498.0}, {"member": "Rh(CH2CHCH2)3", "note": "With shared crowding, 598 K. Any metal from the precursor by itself grows at this compound face's rates, though it would soon cover the face, so such growth may be false. As the precursor lands, a ligand already lets go of much of its hold on the metal, so its binding includes that, and its first barriers aren't those of the whole molecule. Whether a search finds such a form is partly chance, and can make similar precursors' binding differ by over 2 eV. The precursor's carbon has no sink in the model's main runs, so any that stays shuts the face, and limits the growth by assumption. A lack of deposition by the precursor alone, or a window's upper end, is therefore no sign that it's stable. In the other limit, if its carbon can also become graphite with no barrier, which may be too easy, the precursor alone first goes on depositing at 300 °C in rev-vdW-DF2. Only bare C atoms and chains become graphite, so any other fragments can jam the face, and delay that by over 100 K.", "rev-vdW-DF2": 573.0, "r²SCAN+rVV10": 623.0, "optB88-vdW": 598.0, "RPBE": 573.0}, {"member": "Rh(Me-amd)(CO)2", "note": "Any metal from the precursor by itself grows at this compound face's rates, though it would soon cover the face, so such growth may be false. As the precursor lands, a ligand already lets go of much of its hold on the metal, so its binding includes that, and its first barriers aren't those of the whole molecule. Whether a search finds such a form is partly chance, and can make similar precursors' binding differ by over 2 eV. The precursor's carbon has no sink in the model's main runs, so any that stays shuts the face, and limits the growth by assumption. A lack of deposition by the precursor alone, or a window's upper end, is therefore no sign that it's stable. In the other limit, if its carbon can also become graphite with no barrier, which may be too easy, the precursor alone first goes on depositing at 175 °C in rev-vdW-DF2. Only bare C atoms and chains become graphite, so any other fragments can jam the face, and delay that by over 100 K.", "r²SCAN+rVV10": 473.0, "optB88-vdW": 423.0, "RPBE": 473.0}, {"member": "Rh(acac)(CO)2", "note": "No temperature can be given in r²SCAN+rVV10 and optB88-vdW. With shared crowding, 748 K. Any metal from the precursor by itself grows at this compound face's rates, though it would soon cover the face, so such growth may be false. As the precursor lands, a ligand already lets go of much of its hold on the metal, so its binding includes that, and its first barriers aren't those of the whole molecule. Whether a search finds such a form is partly chance, and can make similar precursors' binding differ by over 2 eV. The precursor's carbon has no sink in the model's main runs, so any that stays shuts the face, and limits the growth by assumption. A lack of deposition by the precursor alone, or a window's upper end, is therefore no sign that it's stable. In the other limit, if its carbon can also become graphite with no barrier, which may be too easy, the precursor alone first goes on depositing at 575 °C in rev-vdW-DF2. Only bare C atoms and chains become graphite, so any other fragments can jam the face, and delay that by over 100 K.", "rev-vdW-DF2": 848.0, "RPBE": 773.0}, {"member": "Rh(acac)3", "note": "No temperature can be given in RPBE. Any metal from the precursor by itself grows at this compound face's rates, though it would soon cover the face, so such growth may be false. The precursor's carbon has no sink in the model's main runs, so any that stays shuts the face, and limits the growth by assumption. A lack of deposition by the precursor alone, or a window's upper end, is therefore no sign that it's stable. In the other limit, if its carbon can also become graphite with no barrier, which may be too easy, the precursor alone first goes on depositing at 375 °C in rev-vdW-DF2. Only bare C atoms and chains become graphite, so any other fragments can jam the face, and delay that by over 100 K.", "rev-vdW-DF2": 648.0, "r²SCAN+rVV10": 923.0, "optB88-vdW": 923.0}, {"member": "RhCp(CO)2", "note": "The precursor's carbon has no sink in the model's main runs, so any that stays shuts the face, and limits the growth by assumption. A lack of deposition by the precursor alone, or a window's upper end, is therefore no sign that it's stable. In the other limit, if its carbon can also become graphite with no barrier, which may be too easy, the precursor alone first goes on depositing at 625 °C in rev-vdW-DF2. Only bare C atoms and chains become graphite, so any other fragments can jam the face, and delay that by over 100 K.", "rev-vdW-DF2": 898.0, "r²SCAN+rVV10": 923.0, "optB88-vdW": 873.0, "RPBE": 898.0}, {"member": "[RhCl(CO)2]2", "note": "Any metal from the precursor by itself grows at this compound face's rates, though it would soon cover the face, so such growth may be false. The precursor's carbon has no sink in the model's main runs, so any that stays shuts the face, and limits the growth by assumption. A lack of deposition by the precursor alone, or a window's upper end, is therefore no sign that it's stable. In the other limit, if its carbon can also become graphite with no barrier, which may be too easy, the precursor alone first goes on depositing at 325 °C in rev-vdW-DF2. Only bare C atoms and chains become graphite, so any other fragments can jam the face, and delay that by over 100 K. RhCl3 (which is assumed to be as volatile as RhI3) leaves as fast as its vapour pressure in the model allows at 550 to 625 °C in r²SCAN+rVV10. That rate is an upper bound, and the pressure can be several powers of ten off, so any etching, onset or end of growth there is unsure. Near or below the simulated amounts of Cl*, DFT's layers rebuild the face or react, so their saturation is unsure, and a real face may go on reacting.", "rev-vdW-DF2": 598.0, "r²SCAN+rVV10": 648.0, "optB88-vdW": 623.0, "RPBE": 648.0}]}, {"quantity": "the width of the film's window of self-limited growth up to 400 °C, in K (25 for each temperature in it)", "methods_and_checks": ["Our own mean-field simulations of thermal ALD on one face of the film, every 25 °C from 50 to 650 °C, with rate constants from plane-wave DFT: rev-vdW-DF2's structures and vibrations, and each functional's single points. Doses are 10 Pa of the precursor for 2 s and 100 Pa of each co-reactant for 10 s. optB88-vdW is close kin to rev-vdW-DF2, and RPBE has no dispersion, which can give a molecule a false barrier to landing. The model has only the film's own surface and buries free carbon only where a quantity says so, so it can miss the decomposition that ends a real window. It assumes that by-products never return, so that an uphill cycle can run, that a dose of Si or B limits itself, and that just one layer of a compound film can react in a cycle, and mixes freely. It also assumes that H and a co-reactant's own species don't crowd the precursor's, though in DFT's layers they do. Many windows rest on that, so a note gives rev-vdW-DF2's value with shared crowding where it differs. Each cycle has its own list of steps, whose choice can change a carbon-bearing precursor's growth hundreds of times, and decide whether there is any. A full layer can jam, since a step's products need their whole size in it, which can give a false lack of growth. Growth can be very sensitive to those sizes: making one residue 7% smaller cut one cycle's a hundredfold, and giving fragments that differ only in H their own sizes, in place of one, moved some onsets by over 200 K, in several functionals alike. Growth counts as the film's where it's near its composition, the precursor doesn't go on depositing with its residues, and no one foreign solid stays favoured, with over one atom a nm² of its foreign elements on the face, through all the doses (in unlimited growth, the precursor's) of the last cycle, or of most of the last ones where they swing. One usually is after some dose, so a real film may be impure. Growth doesn't count as self-limited where a longer dose of the precursor, or of a co-reactant with Al or Zn, was found to raise the deposit steeply, to several layers. All four functionals put every checked deposition from a halide, a carbonyl or RuO4 too far uphill, by about half of its enthalpy's mean size, so a lack of growth, or etching, may be false even where they agree. This model missed our pass mark against published processes (70% of each outcome right, and temperatures within 50 K, better than guessing their median and 75% in order). So did an earlier version, whose cases guided its changes. It ran at its own doses, on flat faces, and is fitted to no case, but wasn't built blind to any. Growth counted, self-limited or not, at any temperature that the paper tried, unless one foreign solid stayed favoured. The figures are rev-vdW-DF2's. Its new cases are too few for a pass. Of 6 processes that grew the metal, it grew it in 3, but all of those are just old cases with one more dose. In 6 that grew an oxide or a nitride, it grew no metal, but nothing else either. For 7 precursors, its temperatures of decomposition were a mean 219 K from the published ones (42% of the absolute temperature; +162 K with its sign), or 120 K (23%; +40 K) if their carbon can become graphite, against 85 K for guessing their median. Many of the published ones are only upper bounds, and one is disputed. On the old cases, which are no test of the changes, it grew the metal in 19 of the 24 that did (RPBE in 4, and rev-vdW-DF2 in 2 if every adsorbate crowds every other), and wrongly in 3 of the 11 that didn't. It was off by 78 K (16%; +58 K) in 18 lowest reported temperatures of growth, against 47 K for guessing, and by 267 K (50%; +255 K) in 8 of decomposition, or 126 K (24%; +37 K) with graphite, against 86 K. Temperatures outside 50 to 650 °C count as those ends, and without graphite 9 of the 15 precursors didn't decompose below 650 °C. Most of the processes that grew the metal burn the ligands of Ru, Rh or Ir, and none confirms the model's growth from a chloride, or of a silicide or an aluminide. The model also missed our pass mark on published processes for Co, Cu, Ni, Pt, W and four nitrides, with no silicide or aluminide among them. They were listed beforehand, but the model was then changed after runs on closely related cycles, and a few weren't calculated. In rev-vdW-DF2 it grew the metal in 13 of 15 that did (7 if every adsorbate crowds every other, and 4 in RPBE), though two of those were only a Cu precursor's own decomposition. The count stayed at 13 until more of nitrogen's steps were added, which made it 14, but that came after these results had been seen, so the gain is no test. It grew the metal in just 2 of 12 more that had been set aside as poorer tests. It grew a conducting nitride in 2 of 10 that did, and only from 450 °C. Of 28 that gave an oxide, another nitride or nothing, it wrongly grew the conductor in 11 (4 with that crowding), and nothing in 14. With O₂ or O₃ as the only co-reactant, all 12 processes of Co, Cu, Ni and W really gave oxides, but it gave the metal in 7. It was off by a mean 122 K (23% of the absolute temperature; +89 K with its sign) in 11 lowest reported temperatures of growth, most of all on the nitrides, against 79 K for guessing their median. In 11 temperatures of decomposition, many only bounds and none on Cu or Ni, it was off by 264 K (51%; +264 K), or 135 K (26%; +84 K) with graphite, against 66 K. Those figures count as 650 °C the 2 that didn't grow below that, and the 7 that didn't decompose (1 with graphite)."], "members": [{"member": "Rh(C2H4)2Cp", "note": "With shared crowding, 0 K. At 300 °C rev-vdW-DF2 favours solid C after Rh(C2H4)2Cp, by 0.91 eV an atom; and C after SiHCl3, by 0.80 eV an atom. The model keeps such atoms on top, for another dose to remove, so a real film may be less pure, or that solid. At 300 °C in rev-vdW-DF2; 400 °C in r²SCAN+rVV10 the deposit's ratio of Si to Rh is over an eighth off 1, so some or all of it is another silicide or the metal, though it counts as RhSi. The precursor's carbon has no sink in the model's main runs, so any that stays shuts the face, and limits the growth by assumption. A lack of deposition by the precursor alone, or a window's upper end, is therefore no sign that it's stable. In the other limit, if its carbon can also become graphite with no barrier, which may be too easy, the precursor alone first goes on depositing at 600 °C in rev-vdW-DF2. Only bare C atoms and chains become graphite, so any other fragments can jam the face, and delay that by over 100 K. In rev-vdW-DF2 at 350 to 400 °C a dose converts or removes nearly all of the main solid in the one layer within reach, so with a deeper reach it might go on.", "rev-vdW-DF2": 50.0, "r²SCAN+rVV10": 100.0, "optB88-vdW": 0.0, "RPBE": 0.0}, {"member": "Rh(CH2CHCH2)(CO)2", "note": "Any metal from the precursor by itself grows at this compound face's rates, though it would soon cover the face, so such growth may be false. The precursor's carbon has no sink in the model's main runs, so any that stays shuts the face, and limits the growth by assumption. A lack of deposition by the precursor alone, or a window's upper end, is therefore no sign that it's stable. In the other limit, if its carbon can also become graphite with no barrier, which may be too easy, the precursor alone first goes on depositing at 300 °C in rev-vdW-DF2. Only bare C atoms and chains become graphite, so any other fragments can jam the face, and delay that by over 100 K.", "rev-vdW-DF2": 0.0, "r²SCAN+rVV10": 0.0, "optB88-vdW": 0.0, "RPBE": 0.0}, {"member": "Rh(CH2CHCH2)3", "note": "At 350 °C in r²SCAN+rVV10 the deposit's ratio of Si to Rh is over an eighth off 1, so some or all of it is another silicide or the metal, though it counts as RhSi. Any metal from the precursor by itself grows at this compound face's rates, though it would soon cover the face, so such growth may be false. As the precursor lands, a ligand already lets go of much of its hold on the metal, so its binding includes that, and its first barriers aren't those of the whole molecule. Whether a search finds such a form is partly chance, and can make similar precursors' binding differ by over 2 eV. The precursor's carbon has no sink in the model's main runs, so any that stays shuts the face, and limits the growth by assumption. A lack of deposition by the precursor alone, or a window's upper end, is therefore no sign that it's stable. In the other limit, if its carbon can also become graphite with no barrier, which may be too easy, the precursor alone first goes on depositing at 300 °C in rev-vdW-DF2. Only bare C atoms and chains become graphite, so any other fragments can jam the face, and delay that by over 100 K. In rev-vdW-DF2 at 300 to 325 °C a dose converts or removes nearly all of the main solid in the one layer within reach, so with a deeper reach it might go on.", "rev-vdW-DF2": 0.0, "optB88-vdW": 0.0, "RPBE": 0.0}, {"member": "Rh(Me-amd)(CO)2", "note": "Any metal from the precursor by itself grows at this compound face's rates, though it would soon cover the face, so such growth may be false. As the precursor lands, a ligand already lets go of much of its hold on the metal, so its binding includes that, and its first barriers aren't those of the whole molecule. Whether a search finds such a form is partly chance, and can make similar precursors' binding differ by over 2 eV. The precursor's carbon has no sink in the model's main runs, so any that stays shuts the face, and limits the growth by assumption. A lack of deposition by the precursor alone, or a window's upper end, is therefore no sign that it's stable. In the other limit, if its carbon can also become graphite with no barrier, which may be too easy, the precursor alone first goes on depositing at 175 °C in rev-vdW-DF2. Only bare C atoms and chains become graphite, so any other fragments can jam the face, and delay that by over 100 K.", "rev-vdW-DF2": 0.0, "r²SCAN+rVV10": 0.0, "optB88-vdW": 0.0, "RPBE": 0.0}, {"member": "Rh(acac)(CO)2", "note": "Any metal from the precursor by itself grows at this compound face's rates, though it would soon cover the face, so such growth may be false. As the precursor lands, a ligand already lets go of much of its hold on the metal, so its binding includes that, and its first barriers aren't those of the whole molecule. Whether a search finds such a form is partly chance, and can make similar precursors' binding differ by over 2 eV. The precursor's carbon has no sink in the model's main runs, so any that stays shuts the face, and limits the growth by assumption. A lack of deposition by the precursor alone, or a window's upper end, is therefore no sign that it's stable. In the other limit, if its carbon can also become graphite with no barrier, which may be too easy, the precursor alone first goes on depositing at 575 °C in rev-vdW-DF2. Only bare C atoms and chains become graphite, so any other fragments can jam the face, and delay that by over 100 K. In rev-vdW-DF2 at 350 to 375 °C a dose converts or removes nearly all of the main solid in the one layer within reach, so with a deeper reach it might go on.", "rev-vdW-DF2": 0.0, "r²SCAN+rVV10": 0.0, "optB88-vdW": 0.0, "RPBE": 0.0}, {"member": "Rh(acac)3", "note": "At 450 °C in r²SCAN+rVV10 the deposit's ratio of Si to Rh is over an eighth off 1, so some or all of it is another silicide or the metal, though it counts as RhSi. Any metal from the precursor by itself grows at this compound face's rates, though it would soon cover the face, so such growth may be false. The precursor's carbon has no sink in the model's main runs, so any that stays shuts the face, and limits the growth by assumption. A lack of deposition by the precursor alone, or a window's upper end, is therefore no sign that it's stable. In the other limit, if its carbon can also become graphite with no barrier, which may be too easy, the precursor alone first goes on depositing at 375 °C in rev-vdW-DF2. Only bare C atoms and chains become graphite, so any other fragments can jam the face, and delay that by over 100 K. Growth counts as self-limited at 475 to 500 °C in rev-vdW-DF2, though it's unlimited at a lower temperature. Only thresholds tell the two apart, so it may still rise in step with the dose. In rev-vdW-DF2 at 375 to 400 °C a dose converts or removes nearly all of the main solid in the one layer within reach, so with a deeper reach it might go on.", "rev-vdW-DF2": 0.0, "r²SCAN+rVV10": 0.0, "optB88-vdW": 0.0, "RPBE": 0.0}, {"member": "RhCl3", "note": "Any metal from the precursor by itself grows at this compound face's rates, though it would soon cover the face, so such growth may be false. In rev-vdW-DF2, if it is as volatile as RhI3, RhCl3's dose is over 10,000 times its vapour pressure at 50 to 575 °C, so it would probably just condense there. The model doesn't let it, so any growth there may be false. Near or below the simulated amounts of Cl*, DFT's layers rebuild the face or react, so their saturation is unsure, and a real face may go on reacting.", "rev-vdW-DF2": 0.0, "r²SCAN+rVV10": 0.0, "optB88-vdW": 0.0, "RPBE": 0.0}, {"member": "RhCp(CO)2", "note": "With shared crowding, 0 K. At 275 °C rev-vdW-DF2 favours solid C after RhCp(CO)2, by 0.98 eV an atom; and C after SiHCl3, by 0.70 eV an atom. The model keeps such atoms on top, for another dose to remove, so a real film may be less pure, or that solid. At 375 °C in r²SCAN+rVV10; 550 °C in RPBE the deposit's ratio of Si to Rh is over an eighth off 1, so some or all of it is another silicide or the metal, though it counts as RhSi. The precursor's carbon has no sink in the model's main runs, so any that stays shuts the face, and limits the growth by assumption. A lack of deposition by the precursor alone, or a window's upper end, is therefore no sign that it's stable. In the other limit, if its carbon can also become graphite with no barrier, which may be too easy, the precursor alone first goes on depositing at 625 °C in rev-vdW-DF2. Only bare C atoms and chains become graphite, so any other fragments can jam the face, and delay that by over 100 K. In rev-vdW-DF2 at 350 to 375 °C a dose converts or removes nearly all of the main solid in the one layer within reach, so with a deeper reach it might go on.", "r²SCAN+rVV10": 75.0, "RPBE": 0.0}, {"member": "RhF6", "note": "Up to 400 °C the film is etched as RhF5 in only some functionals (300 to 400 °C in RPBE), so that may be their error. Near or below the simulated amounts of F*, DFT's layers rebuild the face or react, so their saturation is unsure, and a real face may go on reacting.", "rev-vdW-DF2": 0.0, "r²SCAN+rVV10": 0.0, "optB88-vdW": 0.0, "RPBE": 0.0}, {"member": "RhH(PF3)4", "note": "Any metal from the precursor by itself grows at this compound face's rates, though it would soon cover the face, so such growth may be false. ", "rev-vdW-DF2": 0.0, "r²SCAN+rVV10": 75.0, "optB88-vdW": 0.0, "RPBE": 0.0}, {"member": "[RhCl(CO)2]2", "note": "At 125 and 450 °C in r²SCAN+rVV10 the deposit's ratio of Si to Rh is over an eighth off 1, so some or all of it is another silicide or the metal, though it counts as RhSi. Any metal from the precursor by itself grows at this compound face's rates, though it would soon cover the face, so such growth may be false. The precursor's carbon has no sink in the model's main runs, so any that stays shuts the face, and limits the growth by assumption. A lack of deposition by the precursor alone, or a window's upper end, is therefore no sign that it's stable. In the other limit, if its carbon can also become graphite with no barrier, which may be too easy, the precursor alone first goes on depositing at 325 °C in rev-vdW-DF2. Only bare C atoms and chains become graphite, so any other fragments can jam the face, and delay that by over 100 K. RhCl3 (which is assumed to be as volatile as RhI3) leaves as fast as its vapour pressure in the model allows at 550 to 625 °C in r²SCAN+rVV10. That rate is an upper bound, and the pressure can be several powers of ten off, so any etching, onset or end of growth there is unsure. In rev-vdW-DF2 at 350 to 400 °C a dose converts or removes nearly all of the main solid in the one layer within reach, so with a deeper reach it might go on. Near or below the simulated amounts of Cl*, DFT's layers rebuild the face or react, so their saturation is unsure, and a real face may go on reacting.", "rev-vdW-DF2": 0.0, "optB88-vdW": 0.0, "RPBE": 0.0}, {"member": "[RhCl(PF3)2]2", "note": "With shared crowding, 0 K. At 250 °C rev-vdW-DF2 favours solid RhP2 after [RhCl(PF3)2]2, by 0.20 eV an atom; and Rh2P after SiHCl3, by 0.16 eV an atom. The model keeps such atoms on top, for another dose to remove, so a real film may be less pure, or that solid. At 450 to 475 °C in r²SCAN+rVV10 the deposit's ratio of Si to Rh is over an eighth off 1, so some or all of it is another silicide or the metal, though it counts as RhSi. Any metal from the precursor by itself grows at this compound face's rates, though it would soon cover the face, so such growth may be false. In rev-vdW-DF2 at 275 and 325 to 400 °C a dose converts or removes nearly all of the main solid in the one layer within reach, so with a deeper reach it might go on. Near or below the simulated amounts of Cl*, DFT's layers rebuild the face or react, so their saturation is unsure, and a real face may go on reacting.", "rev-vdW-DF2": 50.0, "r²SCAN+rVV10": 0.0, "optB88-vdW": 0.0, "RPBE": 0.0}]}]}